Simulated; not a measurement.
{"material": "F-43m InP(110) on F-43m InSb(110)", "family": "junctions of semiconductors and insulators", "design": {"substrate": "InSb", "film": "InP", "fit": 1}, "method": "One abrupt interface between two stoichiometric slabs in vacuum, at 0 K, with the film strained to the substrate. Indices are on the axes of each space group's standard setting. Each crystal was relaxed beforehand in r²SCAN+rVV10 in VASP. The learned potential PET-MAD ranked its faces and endings, and with D3 chose the arrangement, and but for magnetic metals and some other magnets set the film's thinning and inner displacements and each slab's far face, which DFT holds as they are. r²SCAN+rVV10 in our DFT code (PAW, 480 eV, dipole correction) relaxed up to 6 Å on each side of the interface, and the same atoms of each slab alone, for up to three pairs of endings. The values are those of the pair with the highest work of separation less the cost of its two cuts, which is the potential's less what the bare slabs gain in DFT. Band edges are those of the unstrained bulk crystals in HSE06, plus any spin–orbit shift from r²SCAN in VASP, lined up by the atoms' potentials in each slab's middle, and followed to the interface along any field there.", "check_against_measurements": {"summary": "The valence offsets were compared with published measurements on 103 pairs, whatever face was measured, and the conduction offsets on 40, many of them derived from measured gaps. They were 0.91 and 0.93 eV off (root mean square). Half of the valence offsets were within 0.38 eV, but 19 missed by over 1 eV, and the worst by 3.9 eV. Sorted afterwards, those with a face that is said to be made neutral by a partly filled plane, or with a warning of a field, did no better than predicting no change, and those with a gap of over 6 eV were about 1.2 eV off. The work and the dipole are unchecked. About a fifth of the library was added after this comparison: most of its magnets, ordered alloys and semimetals, every crystal of over 24 atoms, and those with Pr, Nd or a noble gas.", "properties": {"valence offset": {"bar": "missed, with a mean error in a change of 0.92 eV, against a bar of 0.35 and 1.76 for predicting no change", "least_change_taken_as_resolved": "0.95 eV"}, "conduction offset": {"bar": "missed, with a mean error in a change of 0.70 eV, against a bar of 0.35 and 1.42 for predicting no change", "least_change_taken_as_resolved": "0.95 eV"}}}, "known_limit": "Our DFT code often warns that a k-mesh, which is shifted off Γ, lacks the crystal's symmetry. For 107 bulk crystals with that warning, the HSE06 gaps were within 0.1 eV of VASP's. Its effect on the slabs is untested.", "warnings": ["Nothing tests how far the two crystals would react in time, or whether this interface could be grown. Other faces, endings or oxygen contents can give very different values."], "caution": "Some of these results are doubtful; see the notes after them.", "substrate": {"formula": "InSb", "space_group": "F-43m", "lattice_lengths_A": [6.528, 6.528, 6.528], "face": "(110)", "cells_in_the_ending": 1, "outer_planes_before_relaxing": "InSb, InSb at 2.3 Å", "on_the_relaxed_bare_face": "each element's outermost atom lies at a depth of 0.0 Å for Sb and 0.8 Å for In", "hse06_gap_eV": 0.09, "r2scan_rvv10_gap_without_spin_orbit_coupling_eV": 0.09, "spin_orbit_coupling_included": true, "bare_ionisation_energy_eV": 4.59, "bare_electron_affinity_eV": 4.5}, "film": {"formula": "InP", "space_group": "F-43m", "lattice_lengths_A": [5.886, 5.886, 5.886], "face": "(110)", "cells_in_the_ending": 1, "outer_planes_before_relaxing": "InP, InP at 2.1 Å", "on_the_relaxed_bare_face": "each element's outermost atom lies at a depth of 0.0 Å for P and 0.7 Å for In", "note": "The lattice lengths are the unstrained crystal's, and the bare levels the strained film's.", "hse06_gap_eV": 1.38, "r2scan_rvv10_gap_without_spin_orbit_coupling_eV": 1.06, "spin_orbit_coupling_included": true, "bare_ionisation_energy_eV": 5.5, "bare_electron_affinity_eV": 4.12}, "fit": "4 cells of InP(110) on 3 of InSb(110), with [1-10] along [1-1-2], in 90.4 Å² and 148 atoms; the film is strained by −4.0% and −4.0% in the plane and +3.4% along its normal", "values": {"valence_offset_eV": -0.6, "conduction_offset_eV": 0.69, "work_of_separation_J_per_m2": 0.64, "shortest_distance_across_A": 2.55, "interface_dipole_eV": 0.31, "alignment": "straddling (type I), with the lower conduction edge in InSb and the higher valence edge in InSb"}, "standard_errors": {}, "definitions": {"valence_offset_eV": "The film's valence edge less the substrate's.", "conduction_offset_eV": "The film's conduction edge less the substrate's.", "work_of_separation_J_per_m2": "The energy to part the interface into two relaxed slabs, with the film still strained.", "shortest_distance_across_A": "The shortest distance between an atom of the substrate and one of the film.", "interface_dipole_eV": "How far joining raises the film's levels against the substrate's, from where a common vacuum level puts them."}, "search": ["the learned potential PET-MAD, with D3's dispersion, relaxed 32 placings, and has a work of separation of 0.64 J/m² for this one", "InSb ends, before relaxing and in one cell of its face, in InSb, InSb at 2.3 Å", "InP ends, before relaxing and in one cell of its face, in InP, InP at 2.1 Å"], "other_endings": [], "bonding": "shortest distance across 2.55 Å (P–Sb, the film's atom first); contacts within 1.17 times their covalent radii and 0.7 Å of both atoms' shortest: P–Sb 1.1 per nm² at 2.55 Å, P–In 2.2 per nm² at 2.57–2.82 Å, In–In 2.2 per nm² at 2.76–3.16 Å, In–Sb 2.2 per nm² at 2.83–2.85 Å", "structure": {"cell_A": [[4.616, 6.528, 0.0], [-9.231, 6.528, 0.0], [0.0, 0.0, 60.48]], "symbols": "In Sb In Sb In Sb In Sb In Sb In Sb In Sb In Sb In Sb In Sb In Sb In Sb In Sb In Sb In Sb In Sb In Sb In Sb In Sb In Sb In Sb In Sb In Sb In Sb In Sb In Sb In Sb In Sb In Sb In Sb In P In P In P In P In P In P In P In P In P In P In P In P In P In P In P In P In P In P In P In P In P In P In P In P In P In P In P In P In P In P In P In P In P In P In P In P In P In P In P In P In P In P In P In P", "substrate_atoms": 60, "positions_from_the_learned_potential_A": [[-2.31, 10.26, 8.49], [-4.62, 11.63, 7.67], [-4.61, 6.47, 10.17], [-2.3, 8.11, 10.27], [-2.31, 9.79, 12.54], [-4.62, 11.42, 12.54], [-4.62, 6.53, 14.85], [-2.31, 8.16, 14.85], [-2.31, 9.79, 17.16], [-4.62, 11.42, 17.16], [-4.62, 6.53, 19.46], [-2.31, 8.16, 19.46], [-2.31, 9.79, 21.77], [-4.62, 11.42, 21.77], [-4.62, 6.53, 24.08], [-2.31, 8.16, 24.08], [-2.24, 9.68, 26.43], [-4.57, 11.26, 26.27], [-4.87, 6.78, 28.66], [-2.14, 7.93, 28.66], [2.3, 3.73, 8.49], [0.0, 5.1, 7.67], [-4.61, 13.0, 10.17], [-6.92, 8.11, 10.27], [2.31, 3.26, 12.54], [-0.0, 4.9, 12.54], [0.0, 0.0, 14.85], [-6.92, 8.16, 14.85], [-6.92, 9.79, 17.16], [-0.0, 4.9, 17.16], [0.0, 0.0, 19.46], [-6.92, 8.16, 19.46], [2.31, 3.26, 21.77], [-0.0, 4.9, 21.77], [0.0, 0.0, 24.08], [-6.92, 8.16, 24.08], [2.26, 3.29, 26.31], [0.03, 4.94, 26.38], [-4.6, 12.78, 28.57], [-7.23, 8.25, 28.6], [-2.31, 3.73, 8.49], [-4.62, 5.1, 7.67], [0.01, 6.47, 10.17], [2.31, 8.11, 10.27], [-2.31, 3.26, 12.54], [-4.62, 4.9, 12.54], [0.0, 6.53, 14.85], [-2.31, 1.63, 14.85], [-2.31, 3.26, 17.16], [-4.62, 4.9, 17.16], [0.0, 6.53, 19.46], [2.31, 8.16, 19.46], [-2.31, 3.26, 21.77], [-4.62, 4.9, 21.77], [0.0, 6.53, 24.08], [-2.31, 1.63, 24.08], [-2.34, 3.44, 26.33], [-4.7, 4.96, 26.45], [0.23, 6.47, 28.74], [-2.16, 1.66, 28.51], [2.79, 6.41, 52.13], [-6.34, 5.52, 52.81], [-7.26, 6.17, 50.49], [-5.02, 11.93, 50.36], [3.11, 6.18, 48.22], [-6.2, 5.41, 48.28], [-7.26, 6.16, 46.11], [-5.02, 11.92, 46.11], [3.13, 6.16, 43.96], [-6.17, 5.4, 43.96], [-7.26, 6.16, 41.8], [-5.02, 11.92, 41.8], [3.13, 6.16, 39.65], [-6.17, 5.4, 39.65], [-7.26, 6.16, 37.5], [-5.02, 11.92, 37.5], [3.11, 6.24, 35.41], [-6.16, 5.39, 35.32], [-7.21, 6.17, 33.12], [-4.97, 11.97, 33.33], [3.38, 5.94, 31.03], [-6.13, 5.43, 30.82], [-1.83, 9.67, 52.13], [-1.72, 2.26, 52.81], [-2.64, 2.9, 50.49], [-0.4, 8.66, 50.36], [-1.51, 9.44, 48.22], [-1.58, 2.15, 48.28], [-2.64, 2.9, 46.11], [-0.4, 8.66, 46.11], [-1.49, 9.43, 43.96], [-1.55, 2.13, 43.96], [-2.64, 2.9, 41.8], [-0.4, 8.66, 41.8], [-1.49, 9.43, 39.65], [-1.55, 2.13, 39.65], [-2.64, 2.9, 37.5], [-0.4, 8.66, 37.5], [-1.45, 9.41, 35.32], [-1.66, 2.19, 35.28], [-2.73, 2.87, 33.02], [-0.49, 8.65, 33.08], [-1.83, 9.46, 31.04], [-1.5, 2.02, 30.95], [0.48, 3.15, 52.13], [-4.03, 8.79, 52.81], [-4.95, 9.43, 50.49], [-7.32, 8.66, 50.36], [0.8, 2.92, 48.22], [-3.89, 8.68, 48.28], [-4.95, 9.43, 46.11], [-7.32, 8.66, 46.11], [0.82, 2.9, 43.96], [-3.86, 8.66, 43.96], [-4.95, 9.43, 41.8], [-7.32, 8.66, 41.8], [0.82, 2.9, 39.65], [-3.86, 8.66, 39.65], [-4.95, 9.43, 37.5], [-7.32, 8.66, 37.5], [0.73, 2.9, 35.38], [-3.83, 8.63, 35.42], [-5.06, 9.49, 33.43], [-7.42, 8.67, 33.24], [0.91, 2.85, 30.96], [-4.29, 8.9, 31.16], [-4.13, 6.41, 52.13], [0.58, 5.52, 52.81], [-0.33, 6.17, 50.49], [-2.71, 5.4, 50.36], [-3.82, 6.18, 48.22], [0.73, 5.41, 48.28], [-0.34, 6.16, 46.11], [-2.71, 5.4, 46.11], [-3.8, 6.16, 43.96], [0.75, 5.4, 43.96], [-0.34, 6.16, 41.8], [-2.71, 5.4, 41.8], [-3.8, 6.16, 39.65], [0.75, 5.4, 39.65], [-0.34, 6.16, 37.5], [-2.71, 5.4, 37.5], [-3.79, 6.14, 35.39], [0.76, 5.4, 35.34], [-0.21, 6.16, 33.12], [-2.58, 5.35, 33.3], [-4.06, 6.51, 31.73], [0.88, 5.36, 30.96]], "relaxed_positions_A": [[-2.31, 10.26, 8.49], [-4.62, 11.63, 7.67], [-4.61, 6.47, 10.17], [-2.3, 8.11, 10.27], [-2.31, 9.79, 12.54], [-4.62, 11.42, 12.54], [-4.62, 6.53, 14.85], [-2.31, 8.16, 14.85], [-2.31, 9.79, 17.16], [-4.62, 11.42, 17.16], [-4.62, 6.53, 19.46], [-2.31, 8.16, 19.46], [-2.31, 9.79, 21.77], [-4.62, 11.42, 21.77], [-4.62, 6.53, 24.08], [-2.31, 8.16, 24.08], [-2.21, 9.7, 26.4], [-4.57, 11.26, 26.27], [-4.86, 6.84, 28.74], [-2.13, 7.96, 28.64], [2.3, 3.73, 8.49], [0.0, 5.1, 7.67], [-4.61, 13.0, 10.17], [-6.92, 8.11, 10.27], [2.31, 3.26, 12.54], [0.0, 4.9, 12.54], [0.0, 0.0, 14.85], [-6.92, 8.16, 14.85], [-6.92, 9.79, 17.16], [0.0, 4.9, 17.16], [0.0, 0.0, 19.46], [-6.92, 8.16, 19.46], [2.31, 3.26, 21.77], [0.0, 4.9, 21.77], [0.0, 0.0, 24.08], [-6.92, 8.16, 24.08], [2.26, 3.28, 26.31], [0.04, 4.94, 26.37], [-4.62, 12.74, 28.61], [-7.25, 8.25, 28.6], [-2.31, 3.73, 8.49], [-4.62, 5.1, 7.67], [0.01, 6.47, 10.17], [2.31, 8.11, 10.27], [-2.31, 3.26, 12.54], [-4.62, 4.9, 12.54], [0.0, 6.53, 14.85], [-2.31, 1.63, 14.85], [-2.31, 3.26, 17.16], [-4.62, 4.9, 17.16], [0.0, 6.53, 19.46], [2.31, 8.16, 19.46], [-2.31, 3.26, 21.77], [-4.62, 4.9, 21.77], [0.0, 6.53, 24.08], [-2.31, 1.63, 24.08], [-2.34, 3.45, 26.32], [-4.68, 5.01, 26.48], [0.21, 6.46, 28.73], [-2.19, 1.67, 28.51], [2.79, 6.4, 52.15], [-6.34, 5.51, 52.83], [-7.25, 6.16, 50.51], [-5.02, 11.92, 50.39], [3.11, 6.17, 48.24], [-6.19, 5.41, 48.3], [-7.26, 6.16, 46.13], [-5.02, 11.92, 46.13], [3.13, 6.16, 43.98], [-6.17, 5.39, 43.98], [-7.26, 6.16, 41.83], [-5.02, 11.92, 41.83], [3.13, 6.16, 39.68], [-6.17, 5.39, 39.68], [-7.26, 6.16, 37.53], [-5.02, 11.92, 37.53], [3.13, 6.24, 35.42], [-6.16, 5.39, 35.33], [-7.2, 6.17, 33.11], [-4.96, 11.95, 33.34], [3.37, 5.95, 31.06], [-6.1, 5.43, 30.83], [-1.83, 9.66, 52.15], [-1.72, 2.25, 52.83], [-2.64, 2.9, 50.51], [-0.4, 8.66, 50.39], [-1.51, 9.44, 48.24], [-1.58, 2.14, 48.3], [-2.64, 2.89, 46.13], [-0.4, 8.65, 46.13], [-1.49, 9.42, 43.98], [-1.55, 2.12, 43.98], [-2.64, 2.89, 41.83], [-0.4, 8.65, 41.83], [-1.49, 9.42, 39.68], [-1.55, 2.12, 39.68], [-2.64, 2.89, 37.53], [-0.4, 8.65, 37.53], [-1.45, 9.41, 35.34], [-1.67, 2.19, 35.3], [-2.73, 2.86, 33.03], [-0.49, 8.65, 33.09], [-1.83, 9.46, 31.05], [-1.5, 2.02, 30.94], [0.48, 3.14, 52.15], [-4.03, 8.78, 52.83], [-4.95, 9.42, 50.51], [-7.32, 8.66, 50.39], [0.8, 2.91, 48.24], [-3.89, 8.67, 48.3], [-4.95, 9.42, 46.13], [-7.32, 8.65, 46.13], [0.82, 2.89, 43.98], [-3.86, 8.65, 43.98], [-4.95, 9.42, 41.83], [-7.32, 8.65, 41.83], [0.82, 2.89, 39.68], [-3.86, 8.65, 39.68], [-4.95, 9.42, 37.53], [-7.32, 8.65, 37.53], [0.73, 2.89, 35.4], [-3.83, 8.62, 35.44], [-5.08, 9.47, 33.44], [-7.44, 8.67, 33.25], [0.91, 2.86, 30.96], [-4.28, 8.89, 31.16], [-4.13, 6.4, 52.15], [0.59, 5.51, 52.83], [-0.33, 6.16, 50.51], [-2.71, 5.39, 50.39], [-3.81, 6.17, 48.24], [0.73, 5.41, 48.3], [-0.33, 6.16, 46.13], [-2.71, 5.39, 46.13], [-3.8, 6.16, 43.98], [0.75, 5.39, 43.98], [-0.33, 6.16, 41.83], [-2.71, 5.39, 41.83], [-3.8, 6.16, 39.68], [0.75, 5.39, 39.68], [-0.33, 6.16, 37.53], [-2.71, 5.39, 37.53], [-3.79, 6.13, 35.41], [0.78, 5.4, 35.36], [-0.19, 6.16, 33.14], [-2.55, 5.33, 33.33], [-4.02, 6.51, 31.77], [0.87, 5.37, 30.96]], "largest_force_eV_per_A": 0.032}, "notes_on_the_results": {"warnings": ["r²SCAN inverts InSb's bands, at least with spin–orbit coupling, so its shifts are those of its p and s levels at Γ, which were told apart once beforehand. Its edges are less sure for that."]}, "run_times": ["structure search with the learned potential PET-MAD and D3 (148 atoms): 199 s on 16 vCPUs (AMD EPYC).", "r²SCAN+rVV10 potentials and edges of a bulk crystal in our DFT code, 2 runs (2 atoms): 5 to 13 s each on 16 vCPUs (AMD EPYC, Intel Xeon).", "HSE06 band edges of a bulk crystal in our DFT code, 2 runs (2 atoms): 6 to 19 s each on 16 vCPUs (AMD EPYC, Intel Xeon).", "r²SCAN+rVV10 relaxation of a slab in our DFT code, 3 runs (60 to 148 atoms): 71 to 281 s each on 16 vCPUs (AMD EPYC, Intel Xeon).", "r²SCAN+rVV10 single point of a slab in our DFT code, 3 runs (60 to 148 atoms): 34 to 181 s each on 16 vCPUs (AMD EPYC)."]}